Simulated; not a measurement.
{"title": "B dissolved in Nb, between its sites and at its vacancies", "series": ["B in elemental metals, at vacancies", "B in elemental metals, between the sites", "Light impurities in Nb, at vacancies", "Light impurities in Nb, between the sites"], "method": "Plane-wave PAW DFT in VASP 6.6.1, in a neutral periodic cell of the ideal crystal, of fixed size, with no spin–orbit coupling. The supercells have no spin, though PBEsol tested the guest's main structures for a moment. The learned potentials PET-OMat-S 1.0 and PET-MAD-S 1.6 proposed structures and shaped the optimiser's steps, and give none of the values. r²SCAN relaxed them with quicker settings: a coarse 2×2×2 k-mesh, a smearing of 0.2 eV, a cutoff of 400 eV, and softer PAW datasets, some with fewer semicore shells. Those also gave the guest's force constants, by central differences with the host held still. Its final energies are single points at 500 eV, with the recommended or harder datasets, on a 4×4×4 mesh in the coarse mesh's density (Harris's energy), extrapolated from a smearing of 0.1 eV to none. For those each structure was given any symmetry that it had within 0.1 Å, and stretched to those datasets' lattice, which was relaxed at 800 eV. r²SCAN+rVV10, PBEsol and RPBE gave single points at those structures on the coarse mesh, stretched to each one's own lattice (for r²SCAN+rVV10 only to first order, by the pressure), and take r²SCAN's correction for the mesh and its force constants. Each relaxed its own gases and elements.", "search": "Each potential relaxed the guest from starts all over the crystal and within 2.8 Å of each vacancy, and shook the lowest forms. r²SCAN screened the unlike low ones by single points, and relaxed the likeliest. A lower form can be missed, and the guest meets no other defect or guest. Twenty random cases were searched again, harder and from another seed but with the same potentials. They gave no lower interstitial, and one trap that was 0.04 eV lower. ", "definitions": "A solution energy is that of putting one guest atom in the crystal, in the lowest form found, and is positive where that costs energy. It's static unless it has the zero-point energies, of the guest and the gas alone. At a vacancy the guest may take the empty site or lie beside it, and the removed atom joins the host. A binding energy is that gained when an interstitial guest meets a vacancy that is already there. A solubility is the guests per host atom in equilibrium with 1 bar of each named gas, for an ideal gas and guests that don't meet. Above about −2 it only says how far the guest's activity must fall for the solution to be dilute, and any compound that the guest forms with the host would cap it. Values at a temperature count the guest's own harmonic vibrations and its equivalent places, but not the host's vibrations, expansion, melting or changes of phase, which can be worth a decade or two. A relaxation volume is the defect's swelling of the crystal at a fixed shape: the rise in the cell's pressure times its volume, over the bulk modulus for an even scaling of the perfect crystal. A free crystal's can differ much where the crystal is anisotropic or its atoms shift under pressure, and a small one even in sign. The strain energy is roughly what the even swelling would release, and hasn't been taken off.", "known_errors": "The main method was set against measurements of B, C, N or O in metals, few of which are the metals of chips: 4 heats of solution were off by 35% on average (0.32 eV, at worst 0.76, and 1 too high), and their changes between hosts by 29%, with the right sign in 3 of the 3 large ones; 3 heats of solution under −2 eV were off by 3% on average (0.18 eV, at worst 0.25, and 2 too high), and their changes between hosts by 15%, with the right sign in 2 of the 2 large ones; 3 solubilities were off by 1.6 decades on average (at worst 1.6, and 1 too high). That missed our marks for the heats of solution. Any other quantity here is unchecked. In tests, a still finer mesh moved solution and binding energies by up to 0.07 eV (6%) in eight cases, harder datasets at 600 eV by up to 0.04 eV (1%) in six, and a self-consistent density moved five solution energies by up to 0.03 eV (1%). Seventeen metals' vacancies were within 3% of a second program's. The fine mesh's own correction can be 0.6 eV (20 to 60%), so the other methods, which borrow it, aren't wholly independent. The cell's size wasn't tested. Relaxation volumes come from the coarse mesh, and were up to 12% off for five interstitials, and probably about 20% for copper's vacancy, though one doubtful test gave 50%.", "host": {"name": "Nb", "structure": "body-centred cubic", "space_group": "Im-3m (229)", "r²SCAN lattice constants, Å": [3.302, 3.302, 3.302], "r²SCAN bulk modulus, under a uniform stretch with no relaxation, GPa": 174, "supercell": "108 sites, about 14 Å or more from their images"}, "forms": {"as an interstitial": {"solution energy, eV": {"from α-rhombohedral B": {"static": {"r²SCAN": -0.07, "r²SCAN+rVV10": -0.03, "PBEsol": 0.16, "RPBE": 0.01}}, "from B₂H₆, leaving H₂": {"static": {"r²SCAN": 0.05, "r²SCAN+rVV10": 0.0, "PBEsol": 0.21, "RPBE": 0.15}, "with zero-point energies": {"r²SCAN": -0.28, "r²SCAN+rVV10": -0.33, "PBEsol": -0.11, "RPBE": -0.17}}}, "agreement": "r²SCAN, r²SCAN+rVV10, PBEsol and RPBE put the static solution energy from α-rhombohedral B from -0.07 to 0.16 eV, a spread of 329% of r²SCAN's value, and differ on its sign.", "log₁₀ of the solubility in this form": {"under B₂H₆ and H₂": {"100 °C": {"r²SCAN": 7.6, "r²SCAN+rVV10": 8.3, "PBEsol": 5.3, "RPBE": 6.1}, "400 °C": {"r²SCAN": 6.7, "r²SCAN+rVV10": 7.1, "PBEsol": 5.4, "RPBE": 5.9}, "800 °C": {"r²SCAN": 6.4, "r²SCAN+rVV10": 6.7, "PBEsol": 5.6, "RPBE": 5.9}}}, "r²SCAN's lowest form": {"form": "The guest lies 1.66 Å from the nearest site, which is one of Nb.", "guest's nearest atoms' distances, Å": {"Nb": [2.14, 2.14, 2.29, 2.29, 2.29, 2.29]}, "guest's Bader charge, e": -1.54, "guest's Bader volume, Å³": 11.3, "quanta of the guest's vibrations, meV": [64, 64, 92], "relaxation volume, Å³": 10.9, "strain energy of the fixed cell, eV": 0.03, "atoms around the guest (x y z from it, Å)": "Nb -2.14 0.00 0.00; Nb 2.14 0.00 0.00; Nb 0.00 -1.62 -1.62; Nb 0.00 1.62 -1.62; Nb 0.00 -1.62 1.62; Nb 0.00 1.62 1.62; Nb 1.68 0.00 -3.29; Nb 1.68 -3.29 0.00"}}, "at a vacancy": {"lone vacancy's formation energy, eV": {"r²SCAN": 2.85, "r²SCAN+rVV10": 2.96, "PBEsol": 2.91, "RPBE": 2.66}, "solution energy, with the making of the vacancy, eV": {"from α-rhombohedral B": {"static": {"r²SCAN": 1.41, "r²SCAN+rVV10": 1.4, "PBEsol": 1.4, "RPBE": 1.46}}, "from B₂H₆, leaving H₂": {"static": {"r²SCAN": 1.53, "r²SCAN+rVV10": 1.43, "PBEsol": 1.46, "RPBE": 1.6}, "with zero-point energies": {"r²SCAN": 1.12, "r²SCAN+rVV10": 1.02, "PBEsol": 1.06, "RPBE": 1.2}}}, "binding energy, eV": {"static": {"r²SCAN": 1.37, "r²SCAN+rVV10": 1.53, "PBEsol": 1.66, "RPBE": 1.21}, "with zero-point energies": {"r²SCAN": 1.45, "r²SCAN+rVV10": 1.61, "PBEsol": 1.74, "RPBE": 1.29}}, "agreement": "r²SCAN, r²SCAN+rVV10, PBEsol and RPBE put the static binding energy from 1.21 to 1.66 eV, a spread of 33% of r²SCAN's value.", "log₁₀ of the vacancies per host atom that would trap half of the guests": {"100 °C": {"r²SCAN": -20.8, "r²SCAN+rVV10": -23.0, "PBEsol": -24.8, "RPBE": -18.7}, "400 °C": {"r²SCAN": -12.4, "r²SCAN+rVV10": -13.6, "PBEsol": -14.6, "RPBE": -11.2}, "800 °C": {"r²SCAN": -8.5, "r²SCAN+rVV10": -9.3, "PBEsol": -9.9, "RPBE": -7.8}}, "log₁₀ of the solubility in this form, with vacancies in equilibrium": {"under B₂H₆ and H₂": {"100 °C": {"r²SCAN": -10.1, "r²SCAN+rVV10": -8.7, "PBEsol": -9.2, "RPBE": -11.2}, "400 °C": {"r²SCAN": -2.2, "r²SCAN+rVV10": -1.4, "PBEsol": -1.7, "RPBE": -2.8}, "800 °C": {"r²SCAN": 1.6, "r²SCAN+rVV10": 2.1, "PBEsol": 1.9, "RPBE": 1.2}}}, "in r²SCAN": {"form": "The guest is on a site of Nb, 0.38 Å from its centre.", "guest's nearest atoms' distances, Å": {"Nb": [2.5, 2.68, 2.68, 2.68, 2.89, 2.89, 2.89, 3.03, 3.03, 3.03, 3.12]}, "guest's Bader charge, e": -1.24, "guest's Bader volume, Å³": 15.4, "quanta of the guest's vibrations, meV": [17, 17, 27], "relaxation volume, Å³": -10.5, "strain energy of the fixed cell, eV": 0.03, "atoms around the guest (x y z from it, Å)": "Nb -1.44 -1.44 1.44; Nb 1.84 -1.38 1.38; Nb -1.38 1.84 1.38; Nb -1.38 -1.38 -1.84; Nb 1.81 1.81 1.33; Nb 1.81 -1.33 -1.81; Nb -1.33 1.81 -1.81; Nb 0.21 0.21 3.02; Nb 0.21 -3.02 -0.21; Nb -3.02 0.21 -0.21; Nb 1.80 1.80 -1.80"}}}, "run_times": ["a perfect crystal, relaxed in r²SCAN in VASP, 4 runs (1 to 12 atoms): 56 to 417 s each on 32 vCPUs (AMD EPYC, Intel Xeon).", "a perfect crystal, relaxed in PBEsol in VASP, 3 runs (1 to 12 atoms): 35 to 209 s each on 32 vCPUs (AMD EPYC, Intel Xeon).", "a perfect crystal, relaxed in RPBE in VASP, 3 runs (1 to 12 atoms): 41 to 324 s each on 32 vCPUs (AMD EPYC).", "a perfect crystal, relaxed in r²SCAN+rVV10 in VASP, 3 runs (1 to 12 atoms): 99 to 400 s each on 32 vCPUs (AMD EPYC, Intel Xeon).", "a reference gas, relaxed in r²SCAN in VASP, with its vibrations, 2 runs (2 to 8 atoms): 197 to 926 s each on 16 vCPUs (AMD EPYC).", "a reference gas, relaxed in PBEsol in VASP, with its vibrations, 2 runs (2 to 8 atoms): 195 to 347 s each on 16 vCPUs (AMD EPYC).", "a reference gas, relaxed in RPBE in VASP, with its vibrations, 2 runs (2 to 8 atoms): 90 to 338 s each on 16 vCPUs (AMD EPYC).", "a reference gas, relaxed in r²SCAN+rVV10 in VASP, with its vibrations, 2 runs (2 to 8 atoms): 550 to 2,376 s each on 16 vCPUs (AMD EPYC).", "single points in r²SCAN and r²SCAN+rVV10 in VASP, with Bader charges by critic2, and r²SCAN's levels on the fine mesh, 5 runs (107 to 109 atoms): 7,470 to 16,077 s each on 32 vCPUs (AMD EPYC).", "a PBEsol single point in VASP, on the coarse mesh, 5 runs (107 to 109 atoms): 1,946 to 3,103 s each on 16 vCPUs (AMD EPYC, Intel Xeon).", "a RPBE single point in VASP, on the coarse mesh, 5 runs (107 to 109 atoms): 1,792 to 2,525 s each on 16 vCPUs (AMD EPYC, Intel Xeon).", "a search for forms and paths with the learned potential PET-OMat-S 1.0, which only proposes structures (109 atoms): 388 s on 8 vCPUs (AMD EPYC).", "a search for forms and paths with the learned potential PET-MAD-S 1.6, which only proposes structures (109 atoms): 407 s on 8 vCPUs (AMD EPYC).", "the choice of the next runs, with any further paths from the learned potential PET-OMat-S 1.0, 3 runs: 2 to 3 s each on 4 vCPUs (AMD EPYC).", "a r²SCAN single point in VASP, to screen a proposed structure, 9 runs (108 to 109 atoms): 1,288 to 7,318 s each on 16 vCPUs (AMD EPYC, Intel Xeon).", "a r²SCAN relaxation in VASP, with the guest's force constants, 3 runs (108 to 109 atoms): 4,582 to 8,087 s each on 32 vCPUs (AMD EPYC, Intel Xeon).", "a r²SCAN search for a saddle in VASP, with the guest's force constants and a descent to its ends (109 atoms): 7,400 s on 32 vCPUs (AMD EPYC).", "PBEsol single points in VASP, with and without spin, 3 runs (108 to 109 atoms): 3,909 to 6,803 s each on 16 vCPUs (AMD EPYC, Intel Xeon).", "a search for single sites' forms with the learned potential PET-MAD-S 1.6, which only proposes structures (107 atoms): 222 s on 4 vCPUs (AMD EPYC).", "a search for single sites' forms with the learned potential PET-OMat-S 1.0, which only proposes structures (107 atoms): 150 s on 4 vCPUs (AMD EPYC).", "a r²SCAN relaxation in VASP (107 atoms): 2,747 s on 32 vCPUs (Intel Xeon).", "a search for the guest's forms at a vacancy with the learned potential PET-OMat-S 1.0, which only proposes structures (108 atoms): 156 s on 8 vCPUs (AMD EPYC).", "a search for the guest's forms at a vacancy with the learned potential PET-MAD-S 1.6, which only proposes structures (108 atoms): 245 s on 8 vCPUs (AMD EPYC)."]}